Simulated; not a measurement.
{"series": "Core-level shifts of Zr in hexagonal La₂O₃", "what_changes": "its site, its partner and the charge", "about": "These values are gathered from the members' own records, and the series may have further members that aren't given here. A pair of members is compared in the methods that have both. The methods disagree on it if two put it in opposite orders, each by more than any stated margin, and it's otherwise too close to tell if one is within that margin. Signs are counted likewise. A percentage is null where the mean size is within the margin. Agreement between methods doesn't show that they're right.", "quantities": [{"quantity": "its Zr 3d shift, against the line of Zr_La(+1) in the same crystal, in eV", "methods_and_checks": ["Each is a ΔSCF shift in VASP, with a whole core hole, on r²SCAN's structure in a cell of 120 sites, and is positive for a higher binding energy. A small v is a vacancy. This method missed its lab check: r²SCAN's shifts of hosts' atoms were a mean 56% off those measured for the same bonds at surfaces, at interfaces and in films, mostly too large at charged defects and too small at neutral ones, and its shifts of guests were 89% off. That of Si–H in silicon had the wrong sign, and no metal's line was checked."], "members": [{"member": "Al_La–Zr_La(+1)", "note": "The Zr has 6 O at 2.11 to 2.22 Å.", "r²SCAN": 0.0, "HSE06": 0.02, "PBEsol": -0.02}, {"member": "Al_La–Zr_La(-1)", "note": "The Zr has 5 O at 2.06 to 2.38 Å and 1 Al at 3.17 Å.", "r²SCAN": -1.85, "HSE06": -2.17, "PBEsol": -1.54}, {"member": "F_O–Zr_La(+2)", "note": "The Zr has 5 O at 2.04 to 2.17 Å. The site of O that holds F is of kind 1 of 2, which has 6 La at 2.73 Å in the perfect crystal.", "r²SCAN": 0.02, "HSE06": 0.03, "PBEsol": 0.03}, {"member": "F_O–Zr_La(0)", "note": "The Zr has 5 O at 2.06 to 2.25 Å. The site of O that holds F is of kind 1 of 2, which has 6 La at 2.73 Å in the perfect crystal.", "r²SCAN": -1.77, "HSE06": -2.1, "PBEsol": -1.45}, {"member": "Ge_La–Zr_La(+2)", "note": "The Zr has 6 O at 2.10 to 2.20 Å.", "r²SCAN": 0.12, "HSE06": 0.13, "PBEsol": 0.09}, {"member": "Hf_La–Zr_La(+2)", "note": "The Zr has 5 O at 2.01 to 2.16 Å. The empty site of O is of kind 2 of 2, which has 4 La at 2.37 to 2.45 Å in the perfect crystal.", "r²SCAN": -0.08, "HSE06": -0.07, "PBEsol": -0.07}, {"member": "Hf_La–Zr_La(0)", "note": "The Zr has 5 O at 2.08 to 2.18 Å. The empty site of O is of kind 2 of 2, which has 4 La at 2.37 to 2.45 Å in the perfect crystal.", "r²SCAN": -1.64, "HSE06": -1.91, "PBEsol": -1.39}, {"member": "N_O–Zr_La(-2)", "note": "The Zr has 1 N at 2.09 Å and 4 O at 2.09 to 2.41 Å. The site of O that holds N is of kind 1 of 2, which has 6 La at 2.73 Å in the perfect crystal.", "r²SCAN": -2.49, "HSE06": -2.82, "PBEsol": -2.14}, {"member": "N_O–Zr_La(0)", "note": "The Zr has 1 N at 1.97 Å and 3 O at 2.05 Å. The site of O that holds N is of kind 2 of 2, which has 4 La at 2.37 to 2.45 Å in the perfect crystal.", "r²SCAN": -0.89, "HSE06": -0.94, "PBEsol": -0.83}, {"member": "Si_La–Zr_La(+2)", "note": "The Zr has 6 O at 2.10 to 2.20 Å.", "r²SCAN": 0.13, "HSE06": 0.15, "PBEsol": 0.1}, {"member": "Sr_La–Zr_La(0)", "note": "The Zr has 5 O at 2.04 to 2.20 Å.", "r²SCAN": -0.24, "HSE06": -0.24, "PBEsol": -0.23}, {"member": "Y_La–Zr_La(+1)", "note": "The Zr has 6 O at 2.11 to 2.21 Å. The empty site of O is of kind 2 of 2, which has 4 La at 2.37 to 2.45 Å in the perfect crystal.", "r²SCAN": -0.06, "HSE06": -0.05, "PBEsol": -0.07}, {"member": "Y_La–Zr_La(-1)", "note": "The Zr has 5 O at 2.08 to 2.16 Å.", "r²SCAN": -1.74, "HSE06": -2.02, "PBEsol": -1.48}, {"member": "Zr_La(-1)", "note": "The Zr has 5 O at 2.07 to 2.24 Å.", "r²SCAN": -1.85, "HSE06": -2.19, "PBEsol": -1.54}, {"member": "Zr_La–H_i(+2)", "note": "The Zr has 5 O at 2.03 to 2.14 Å and 1 H at 2.51 Å. The empty site of O is of kind 2 of 2, which has 4 La at 2.37 to 2.45 Å in the perfect crystal.", "r²SCAN": -0.1, "HSE06": -0.09, "PBEsol": -0.09}, {"member": "Zr_La–H_i(-2)", "note": "The Zr has 5 O at 2.06 to 2.22 Å.", "r²SCAN": -1.92, "HSE06": -2.23, "PBEsol": -1.63}, {"member": "Zr_La–H_i(0)", "note": "The Zr has 6 O at 2.10 to 2.20 Å. The empty site of O is of kind 2 of 2, which has 4 La at 2.37 to 2.45 Å in the perfect crystal.", "r²SCAN": -0.17, "HSE06": -0.17, "PBEsol": -0.18}, {"member": "Zr_La–O_i(+1)", "note": "The Zr has 6 O at 2.08 to 2.27 Å. The site of O that holds O and O is of kind 1 of 2, which has 6 La at 2.73 Å in the perfect crystal.", "r²SCAN": -0.04, "HSE06": -0.03, "PBEsol": -0.04}, {"member": "Zr_La–O_i(-1)", "note": "The Zr has 5 O at 1.94 to 2.24 Å.", "r²SCAN": -0.84, "HSE06": -0.87, "PBEsol": -0.79}, {"member": "Zr_La–v_La(-2)", "note": "The Zr has 5 O at 2.00 to 2.17 Å.", "r²SCAN": -0.59, "HSE06": -0.6, "PBEsol": -0.57}, {"member": "Zr_La–v_O(+1)", "note": "The Zr has 5 O at 2.05 to 2.23 Å. The empty site of O is of kind 1 of 2, which has 6 La at 2.73 Å in the perfect crystal. With the hole the far atoms feel only part of the charge that they do of a hole in the perfect crystal (59% in r²SCAN, 55% in HSE06 and 65% in PBEsol). So some charge may have fallen towards that hole, or another final state may lie close by, and this shift is less sure.", "r²SCAN": -0.91, "HSE06": -0.99, "PBEsol": -0.76}, {"member": "Zr_La–v_O(+3)", "note": "The Zr has 6 O at 2.14 to 2.18 Å. The empty site of O is of kind 2 of 2, which has 4 La at 2.37 to 2.45 Å in the perfect crystal.", "r²SCAN": 0.04, "HSE06": 0.05, "PBEsol": 0.03}], "agreement": {"margin": 0.1, "all methods": {"on_each_member's_sign": {"agree": 13, "disagree": 0, "too_close_to_tell": 9}, "on_each_pair's_order": {"agree": 191, "disagree": 0, "too_close_to_tell": 40}}, "HSE06 against r²SCAN": {"on_each_member's_sign": {"agree": 15, "disagree": 0, "too_close_to_tell": 7}, "on_each_pair's_order": {"agree": 196, "disagree": 0, "too_close_to_tell": 35}, "mean_difference": -0.102, "mean_absolute_difference_as_percent_of_the_mean_size": 14.1, "mean_absolute_difference_in_changes_between_members_as_percent_of_their_mean_size": 16.1}, "PBEsol against r²SCAN": {"on_each_member's_sign": {"agree": 13, "disagree": 0, "too_close_to_tell": 9}, "on_each_pair's_order": {"agree": 191, "disagree": 0, "too_close_to_tell": 40}, "mean_difference": 0.105, "mean_absolute_difference_as_percent_of_the_mean_size": 14.4, "mean_absolute_difference_in_changes_between_members_as_percent_of_their_mean_size": 16.0}}}]}